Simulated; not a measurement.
{"formula": "La3NiN", "space_group": "Pnma", "property": "orbital make-up of the electronic states", "method": {"name": "r²SCAN, with Löwdin's projections of the states", "program": "our DFT code", "known_error": "In our tests on 61 crystals, our DFT code and VASP agreed within 0.05 eV on a centre and 1 point on a share nine times in ten, but another choice of orbitals often changes a share by 10 to 60% of itself, and typically moves a centre by 0.1 eV, or by 0.3 for an early metal's d and 0.7 for a metal's p."}, "notes": ["Our DFT code projects the states on free atoms' orbitals, made orthogonal by Löwdin's method, and our own script averages over energy, so counts and shares are approximate.", "A shell's centre is the mean energy of the middle 80% of its filled states, over all its element's atoms, and its marks are the means around their 10% and 90% points. Its count includes its share of the bonds, so a formally empty shell has one too.", "What a shell has below the lowest energy that is counted, as in the 2s bands of N, O and F, is left out, so its count can be short.", "Energies are from the Fermi level, and states are counted down to −12 eV. A shell may have gaps between its marks, so its centre is a mean and needn't be a level. Weight in a distant band can pull a mark far out, and the centre too.", "Densities of states are of both spins, and are converged to about 5%, except beside narrow peaks and in dips. Those at the Fermi level are averaged over about 0.1 eV, so beside a steep edge they take in its tail.", "The rest of the states lies in shells that aren't named, such as most elements' outer s, or in no orbital, as between the atoms. Most metals' empty p shells aren't projected on, so their neighbours' counts and shares take in part of that weight.", "The d shell of La is wide enough to take in part of the neighbours' states, so its weight in the filled states and at the Fermi level can be too high.", "The f shell of La is empty in the free atom, so its count is mixed in from other states, and its weight in the filled states and at the Fermi level depends much on the projection."], "structure": {"cell": {"a": 7.031, "b": 9.979, "c": 6.753}, "sites": [["La", "4c", 0.0505, 0.25, 0.1065], ["La", "8d", 0.1859, 0.0579, 0.6871], ["Ni", "4c", 0.4242, 0.25, 0.9717], ["N", "4a", 0, 0, 0]], "relaxed_in": "r²SCAN", "starting_structure": "a guess, made by putting other elements into another crystal's structure, and relaxing or resizing it with learned potentials"}, "values": {"filled_shells": {"La 5d": {"electrons_per_atom": 2.0, "centre_eV": -1.74, "lower_mark_eV": -3.4, "upper_mark_eV": -0.2}, "La 4f": {"electrons_per_atom": 0.2, "centre_eV": -1.78, "lower_mark_eV": -3.2, "upper_mark_eV": -0.3}, "Ni 3d": {"electrons_per_atom": 8.8, "centre_eV": -1.86, "lower_mark_eV": -2.2, "upper_mark_eV": -1.5}, "N 2p": {"electrons_per_atom": 3.9, "centre_eV": -2.79, "lower_mark_eV": -3.6, "upper_mark_eV": -1.8}}, "states_at_the_fermi_level_per_eV_per_atom": 0.75, "mean_states_per_eV_per_atom_in_ranges_from_the_fermi_level": {"−1.5 to 0 eV": 0.54, "−0.3 to 0 eV": 0.84, "0 to 0.3 eV": 0.68, "0 to 1.5 eV": 0.85}, "shares_at_the_fermi_level_percent": {"La 5d": 68, "Ni 3d": 9, "La 4f": 5, "N 2p": 2, "the rest": 16}, "states_at_the_fermi_level_per_eV_per_atom_of_its_element": {"La 5d": 0.85, "La 4f": 0.066, "Ni 3d": 0.34, "N 2p": 0.072}}, "ground_state": {"method": "r²SCAN", "program": "our DFT code", "energy_above_hull_meV_per_atom": 1, "magnetic_order": "none"}, "notes_on_the_results": {"notes": ["Within 1.5 eV of the Fermi level the density of states, per eV and atom and averaged over about 0.1 eV, is highest (1.22) at +0.85 eV. Within 1.5 eV of the Fermi level it is lowest (0.034) at −1.35 eV."]}, "run_times": {"this_property": ["Our DFT code, r²SCAN single point with density of states (20 atoms, 120 k-points, 700-point k-mesh for the density of states): 2.5 min on 16 vCPUs (Intel Xeon)."]}}